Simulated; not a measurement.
{"title": "Diffusion of B through Ru, as an interstitial", "series": ["B in elemental metals, between the sites", "Light impurities in Ru, between the sites"], "method": "Plane-wave PAW DFT in VASP 6.6.1, in a neutral periodic cell of the ideal crystal, of fixed size, with no spin–orbit coupling. The supercells have no spin, though PBEsol tested the guest's main structures for a moment. The learned potentials PET-OMat-S 1.0 and PET-MAD-S 1.6 proposed structures and shaped the optimiser's steps, and give none of the values. r²SCAN relaxed them with quicker settings: a coarse 3×3×2 k-mesh, a smearing of 0.2 eV, a cutoff of 400 eV, and softer PAW datasets, some with fewer semicore shells. Those also gave the guest's force constants, by central differences with the host held still. Its final energies are single points at 500 eV, with the recommended or harder datasets, on a 6×6×5 mesh in the coarse mesh's density (Harris's energy), extrapolated from a smearing of 0.1 eV to none. For those each structure was given any symmetry that it had within 0.1 Å, and stretched to those datasets' lattice, which was relaxed at 800 eV. r²SCAN+rVV10, PBEsol and RPBE gave single points at those structures on the coarse mesh, stretched to each one's own lattice (for r²SCAN+rVV10 only to first order, by the pressure), and take r²SCAN's correction for the mesh and its force constants. Each relaxed its own gases and elements.", "search": "Between them the potentials found 4 forms and tried 29 paths. r²SCAN's runs on those that could matter numbered 7 for single points, 1 for relaxations and 4 for searches for saddles. Each new saddle that converged was followed down to its ends. Twenty random cases were searched again, harder and from another seed but with the same potentials. They gave no path that was over 0.02 eV (1%) lower. The guest may push out a host atom that stays near, but the crystal has no other defect. In a real film, grain boundaries are often much faster than the lattice.", "definitions": "A migration barrier is the highest saddle of the lowest path found on which the guest can travel without end in those directions, over its lowest form. Directions are on the conventional cell's three axes. The diffusivity is a lone interstitial's, from harmonic transition-state theory for each hop found, summed over the crystal's network of them. It counts only the guest's own vibrations, and leaves out the host's, tunnelling, recrossing, expansion, melting and changes of phase. The theory fails where a barrier is under a few kT, and an error of 0.1 eV is 0.75 decades at 400 °C. The activation energy and D₀ are those of the tangent to ln D against 1/kT. The permeability is the interstitials' steady flux times a film's thickness, with 1 bar of each named gas on one side and no guest on the other. It assumes a dilute solution, surfaces in equilibrium with the gases, and that no compound of the guest forms, so under a reactive gas it's only a coefficient, to be scaled down to the guest's real activity. A relaxation volume is the defect's swelling of the crystal at a fixed shape: the rise in the cell's pressure times its volume, over the bulk modulus for an even scaling of the perfect crystal. A free crystal's can differ much where the crystal is anisotropic or its atoms shift under pressure, and a small one even in sign. The strain energy is roughly what the even swelling would release, and hasn't been taken off.", "known_errors": "The main method was set against measurements of B, C, N or O in metals, few of which are the metals of chips: 17 activation energies were off by 11% on average (0.16 eV, at worst 0.59, and 8 too high), and their changes between hosts by 43%, with the right sign in 26 of the 27 large ones; 14 diffusivities were off by 1.3 decades on average (at worst 2.8, and 2 too high). That missed our marks for the diffusivities. Any other quantity here is unchecked. In tests, a still finer mesh moved barriers by up to 0.04 eV (3%) in eight cases, harder datasets at 600 eV by up to 0.01 eV (1%) in six, and a self-consistent density by as much in five. The fine mesh's own correction can be 0.2 eV (about 10%), so the path that the coarse one chose may not be quite the lowest. The cell's size wasn't tested. Relaxation volumes come from the coarse mesh, and were up to 12% off for five interstitials, and probably about 20% for copper's vacancy, though one doubtful test gave 50%. A hop that seemed to lie well under the highest had only one single point, which can miss its top.", "host": {"name": "Ru", "structure": "hexagonal close-packed", "space_group": "P6_3/mmc (194)", "r²SCAN lattice constants, Å": [2.708, 2.708, 4.268], "r²SCAN bulk modulus, under a uniform stretch with no relaxation, GPa": 339, "supercell": "96 sites, about 11 Å or more from their images"}, "traps": "In r²SCAN, a vacancy binds this guest by 1.77 eV. Such traps lower the effective diffusivity, but not the steady permeation by interstitials.", "values": {"migration barrier along [0 0 1], eV": {"static": {"r²SCAN": 1.74, "r²SCAN+rVV10": 1.76, "PBEsol": 1.81, "RPBE": 1.67}, "with zero-point energies": {"r²SCAN": 1.72, "r²SCAN+rVV10": 1.74, "PBEsol": 1.78, "RPBE": 1.65}}, "migration barrier in all three dimensions, eV": {"static": {"r²SCAN": 1.99, "r²SCAN+rVV10": 2.04, "PBEsol": 2.1, "RPBE": 1.9}, "with zero-point energies": {"r²SCAN": 1.95, "r²SCAN+rVV10": 1.99, "PBEsol": 2.06, "RPBE": 1.86}}, "agreement": "r²SCAN, r²SCAN+rVV10, PBEsol and RPBE put the lowest static barrier from 1.67 to 1.81 eV, a spread of 8% of r²SCAN's value.", "diffusivity in the fastest direction": {"direction, in r²SCAN at 400 °C": "along [0 0 1]", "log₁₀ D, with D in m²/s": {"100 °C": {"r²SCAN": -29.7, "r²SCAN+rVV10": -30.0, "PBEsol": -30.6, "RPBE": -28.7}, "400 °C": {"r²SCAN": -19.2, "r²SCAN+rVV10": -19.4, "PBEsol": -19.7, "RPBE": -18.7}, "800 °C": {"r²SCAN": -14.3, "r²SCAN+rVV10": -14.4, "PBEsol": -14.7, "RPBE": -14.0}}, "activation energy at 400 °C, eV": {"r²SCAN": 1.74, "r²SCAN+rVV10": 1.76, "PBEsol": 1.81, "RPBE": 1.67}, "log₁₀ D₀ at 400 °C, with D₀ in m²/s": {"r²SCAN": -6.2, "r²SCAN+rVV10": -6.2, "PBEsol": -6.2, "RPBE": -6.2}}, "diffusivity in the slowest direction": {"direction, in r²SCAN at 400 °C": "within the (0 0 1) plane", "log₁₀ D, with D in m²/s": {"100 °C": {"r²SCAN": -32.3, "r²SCAN+rVV10": -32.9, "PBEsol": -33.7, "RPBE": -31.0}, "400 °C": {"r²SCAN": -20.3, "r²SCAN+rVV10": -20.6, "PBEsol": -21.1, "RPBE": -19.6}, "800 °C": {"r²SCAN": -14.7, "r²SCAN+rVV10": -14.9, "PBEsol": -15.2, "RPBE": -14.3}}, "activation energy at 400 °C, eV": {"r²SCAN": 1.99, "r²SCAN+rVV10": 2.04, "PBEsol": 2.1, "RPBE": 1.9}, "log₁₀ D₀ at 400 °C, with D₀ in m²/s": {"r²SCAN": -5.4, "r²SCAN+rVV10": -5.4, "PBEsol": -5.4, "RPBE": -5.4}}, "log₁₀ of the permeability in the fastest direction, in atoms m⁻¹ s⁻¹": {"under B₂H₆ and H₂": {"100 °C": {"r²SCAN": -8.1, "r²SCAN+rVV10": -7.9, "PBEsol": -8.9, "RPBE": -5.6}, "400 °C": {"r²SCAN": 7.8, "r²SCAN+rVV10": 8.0, "PBEsol": 7.3, "RPBE": 9.2}, "800 °C": {"r²SCAN": 15.4, "r²SCAN+rVV10": 15.4, "PBEsol": 15.0, "RPBE": 16.2}}}}, "the lowest form, in r²SCAN": {"form": "The guest lies 1.89 Å from the nearest site, which is one of Ru.", "guest's nearest atoms' distances, Å": {"Ru": [2.02, 2.02, 2.02, 2.02, 2.02, 2.02]}, "guest's Bader charge, e": -0.05, "guest's Bader volume, Å³": 5.6, "quanta of the guest's vibrations, meV": [83, 89, 89], "relaxation volume, Å³": 8.7, "strain energy of the fixed cell, eV": 0.06, "atoms around the guest (x y z from it, Å)": "Ru 0.00 1.68 -1.13; Ru -1.45 -0.84 -1.13; Ru 1.45 -0.84 -1.13; Ru -1.45 0.84 1.13; Ru 1.45 0.84 1.13; Ru 0.00 -1.68 1.13; Ru -2.73 1.58 -1.08; Ru 2.73 1.58 -1.08; Ru 0.00 -3.15 -1.08; Ru 0.00 3.15 1.08; Ru 2.73 -1.58 1.08; Ru -2.73 -1.58 1.08"}, "the highest saddle for travel along [0 0 1], in r²SCAN": {"on a hop in which": "the guest moves 2.13 Å", "form": "The guest lies 1.56 Å from the nearest site, which is one of Ru.", "guest's nearest atoms' distances, Å": {"Ru": [1.88, 1.88, 1.88]}, "guest's Bader charge, e": 0.7, "guest's Bader volume, Å³": 4.9, "quanta of the guest's vibrations across the path, meV": [104, 104], "relaxation volume, Å³": 10.3, "strain energy of the fixed cell, eV": 0.09, "atoms around the guest (x y z from it, Å)": "Ru -1.63 0.94 0.00; Ru 1.63 0.94 0.00; Ru 0.00 -1.88 0.00; Ru 0.00 1.57 -2.10; Ru -1.36 -0.78 -2.10; Ru 1.36 -0.78 -2.10; Ru 0.00 1.57 2.10; Ru -1.36 -0.78 2.10; Ru 1.36 -0.78 2.10; Ru 0.00 3.17 0.00; Ru 2.74 -1.58 0.00; Ru -2.74 -1.58 0.00"}, "the highest saddle for travel in all three dimensions, in r²SCAN": {"on a hop in which": "the guest moves 2.7 Å", "form": "The guest lies 1.32 Å from the nearest site, which is one of Ru.", "guest's nearest atoms' distances, Å": {"Ru": [1.82, 1.82, 2.3, 2.3, 2.3, 2.3]}, "guest's Bader charge, e": 0.53, "guest's Bader volume, Å³": 5.2, "quanta of the guest's vibrations across the path, meV": [34, 143], "relaxation volume, Å³": 11.6, "strain energy of the fixed cell, eV": 0.11, "atoms around the guest (x y z from it, Å)": "Ru 0.00 -1.13 -1.43; Ru 0.00 1.13 1.43; Ru -1.35 1.53 -1.06; Ru 1.35 1.53 -1.06; Ru -1.35 -1.53 1.06; Ru 1.35 -1.53 1.06; Ru -2.71 -0.80 -1.08; Ru 2.71 -0.80 -1.08; Ru -2.71 0.80 1.08; Ru 2.71 0.80 1.08; Ru 0.00 -0.76 3.23; Ru 0.00 0.76 -3.23"}, "path": {"about": "These hops can be repeated without end, with any steps between forms that differ by under 0.35 Å, which are taken to have no barrier and aren't listed. Energies here are r²SCAN's with the quicker settings, which can be 0.1 eV or more off, over form A, which is the lowest. A form with no energy wasn't fully relaxed in DFT, and its shape may be a learned potential's.", "forms": {"A": {"energy, eV": 0.0, "form": "The guest lies 1.89 Å from the nearest site, which is one of Ru.", "guest's nearest atoms' distances, Å": {"Ru": [2.02, 2.02, 2.02, 2.02, 2.02, 2.02]}}}, "hops": [{"from": "A", "to": "A", "in which": "the guest moves 2.13 Å", "top, eV": 1.66}]}, "run_times": ["a perfect crystal, relaxed in r²SCAN in VASP, 4 runs (2 to 12 atoms): 57 to 417 s each on 32 vCPUs (AMD EPYC, Intel Xeon).", "a perfect crystal, relaxed in PBEsol in VASP, 3 runs (2 to 12 atoms): 61 to 209 s each on 32 vCPUs (AMD EPYC, Intel Xeon).", "a perfect crystal, relaxed in RPBE in VASP, 3 runs (2 to 12 atoms): 104 to 324 s each on 32 vCPUs (AMD EPYC).", "a perfect crystal, relaxed in r²SCAN+rVV10 in VASP, 3 runs (2 to 12 atoms): 146 to 400 s each on 32 vCPUs (AMD EPYC, Intel Xeon).", "a reference gas, relaxed in r²SCAN in VASP, with its vibrations, 2 runs (2 to 8 atoms): 197 to 926 s each on 16 vCPUs (AMD EPYC).", "a reference gas, relaxed in PBEsol in VASP, with its vibrations, 2 runs (2 to 8 atoms): 195 to 347 s each on 16 vCPUs (AMD EPYC).", "a reference gas, relaxed in RPBE in VASP, with its vibrations, 2 runs (2 to 8 atoms): 90 to 338 s each on 16 vCPUs (AMD EPYC).", "a reference gas, relaxed in r²SCAN+rVV10 in VASP, with its vibrations, 2 runs (2 to 8 atoms): 550 to 2,376 s each on 16 vCPUs (AMD EPYC).", "single points in r²SCAN and r²SCAN+rVV10 in VASP, with Bader charges by critic2, and r²SCAN's levels on the fine mesh, 5 runs (96 to 97 atoms): 4,371 to 11,375 s each on 32 vCPUs (AMD EPYC, Intel Xeon).", "a PBEsol single point in VASP, on the coarse mesh, 5 runs (96 to 97 atoms): 1,315 to 2,554 s each on 16 vCPUs (AMD EPYC, Intel Xeon).", "a RPBE single point in VASP, on the coarse mesh, 5 runs (96 to 97 atoms): 2,048 to 2,924 s each on 16 vCPUs (AMD EPYC, Intel Xeon).", "a search for forms and paths with the learned potential PET-OMat-S 1.0, which only proposes structures (97 atoms): 307 s on 8 vCPUs (Intel Xeon).", "a search for forms and paths with the learned potential PET-MAD-S 1.6, which only proposes structures (97 atoms): 602 s on 8 vCPUs (Intel Xeon).", "the choice of the next runs, with any further paths from the learned potential PET-OMat-S 1.0, 5 runs: 2 s each on 4 vCPUs (AMD EPYC, Intel Xeon).", "a r²SCAN single point in VASP, to screen a proposed structure, 7 runs (97 atoms): 971 to 1,902 s each on 16 vCPUs (AMD EPYC, Intel Xeon).", "a r²SCAN relaxation in VASP, with the guest's force constants (97 atoms): 3,085 s on 32 vCPUs (AMD EPYC).", "a r²SCAN search for a saddle in VASP, with the guest's force constants and a descent to its ends, 4 runs (97 atoms): 3,548 to 12,586 s each on 32 vCPUs (AMD EPYC, Intel Xeon).", "PBEsol single points in VASP, with and without spin, 2 runs (97 atoms): 2,953 to 3,921 s each on 16 vCPUs (AMD EPYC)."]}